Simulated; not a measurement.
{"formula": "YRh5Sn2", "space_group": "Immm", "property": "Bader charges", "method": {"name": "r²SCAN, with Bader's analysis of the density", "program": "our DFT code", "known_error": "In our tests on over 100 crystals, our DFT code's and VASP's mean charges of an element differed by 0.01 e in the median, and by about 0.3 e at most, in perchlorates, where our DFT code's match a calculation with all the electrons."}, "notes": ["Sites are numbered by element in the order of the structure's list, and are given only where an element's atoms differ by 0.05 e or more.", "A Bader charge is not an oxidation state: in a salt it's usually smaller, and in an alloy it also counts how the atoms share the space.", "Our own script averages the atoms' charges, and gives any maximum of the density on a bond between two like atoms of a non-metal or metalloid to those atoms.", "Electrons between the atoms, as in an electride, count as an atom's unless the density has a maximum there.", "The values leave out spin–orbit coupling.", "The remaining notes are on the crystal's structure and ground state.", "The magnetic orders were compared without spin–orbit coupling, which is strong on Rh, and can change which is lowest."], "caution": "The crystal's structure or ground state is in some doubt; see the notes after the results.", "structure": {"cell": {"a": 4.077, "b": 5.942, "c": 11.958}, "sites": [["Y", "2a", 0, 0, 0], ["Rh", "2d", 0.5, 0, 0.5], ["Rh", "8l", 0, 0.2271, 0.3845], ["Sn", "4j", 0.5, 0, 0.2822]], "relaxed_in": "r²SCAN", "starting_structure": "a guess, made by putting other elements into a known structure and scaling its cell"}, "values": {"mean_charges_e": {"Y": 1.74, "Rh": -0.62, "Sn": 0.68}, "charges_of_unlike_sites_e": {"Rh1": -0.44, "Rh2": -0.66}, "mean_basin_volumes_Å3": {"Y": 14.5, "Rh": 18.8, "Sn": 18.1}}, "ground_state": {"method": "r²SCAN", "program": "our DFT code", "energy_above_hull_meV_per_atom": 136, "magnetic_order": "ferromagnetic", "kind_of_order_is_decided_in_this_method": false}, "notes_on_the_results": {"notes": ["The remaining notes are on the crystal's structure and ground state.", "The crystal's relaxation moved far from the starting structure.", "The magnetic order is undecided, since the lowest states are too close to rank with confidence. DFT often gives a metal weak moments that the real one lacks, so this one's may not be real."]}, "run_times": {"this_property": ["Our DFT code, r²SCAN single point with Bader charges (8 atoms, 648 k-points, spin-polarised): 39 s on 16 vCPUs (AMD EPYC)."]}}